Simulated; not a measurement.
{"series": "Thermal ALD from MoO2(acac)2 and O3 and then H2", "what_changes": "the film or its face", "about": "These values are gathered from the members' own records, and the series may have further members that aren't given here. A pair of members is compared in the methods that have both. The methods disagree on it if two put it in opposite orders, each by more than any stated margin, and it's otherwise too close to tell if one is within that margin. Signs are counted likewise. A percentage is null where the mean size is within the margin. Agreement between methods doesn't show that they're right.", "quantities": [{"quantity": "the lowest temperature at which the film grows, limited or not, in K", "methods_and_checks": ["Our own mean-field simulations of thermal ALD on one face of the film, every 25 °C from 50 to 650 °C, with rate constants from plane-wave DFT: rev-vdW-DF2's structures and vibrations, and each functional's single points. Doses are 10 Pa of the precursor for 2 s and 100 Pa of each co-reactant for 10 s. optB88-vdW is close kin to rev-vdW-DF2, and RPBE has no dispersion, which can give a molecule a false barrier to landing. The model has only the film's own surface and buries free carbon only where a quantity says so, so it can miss the decomposition that ends a real window. It assumes that by-products never return, so that an uphill cycle can run, that a dose of Si or B limits itself, and that just one layer of a compound film can react in a cycle, and mixes freely. It also assumes that H and a co-reactant's own species don't crowd the precursor's, though in DFT's layers they do. Many windows rest on that, so a note gives rev-vdW-DF2's value with shared crowding where it differs. Each cycle has its own list of steps, whose choice can change a carbon-bearing precursor's growth hundreds of times, and decide whether there is any. A full layer can jam, since a step's products need their whole size in it, which can give a false lack of growth. Growth can be very sensitive to those sizes: making one residue 7% smaller cut one cycle's a hundredfold, and giving fragments that differ only in H their own sizes, in place of one, moved some onsets by over 200 K, in several functionals alike. Growth counts as the film's where it's near its composition, the precursor doesn't go on depositing with its residues, and no one foreign solid stays favoured, with over one atom a nm² of its foreign elements on the face, through all the doses (in unlimited growth, the precursor's) of the last cycle, or of most of the last ones where they swing. One usually is after some dose, so a real film may be impure. Growth doesn't count as self-limited where a longer dose of the precursor, or of a co-reactant with Al or Zn, was found to raise the deposit steeply, to several layers. All four functionals put every checked deposition from a halide, a carbonyl or RuO4 too far uphill, by about half of its enthalpy's mean size, so a lack of growth, or etching, may be false even where they agree. This model missed our pass mark against published processes (70% of each outcome right, and temperatures within 50 K, better than guessing their median and 75% in order). So did an earlier version, whose cases guided its changes. It ran at its own doses, on flat faces, and is fitted to no case, but wasn't built blind to any. Growth counted, self-limited or not, at any temperature that the paper tried, unless one foreign solid stayed favoured. The figures are rev-vdW-DF2's. Its new cases are too few for a pass. Of 6 processes that grew the metal, it grew it in 3, but all of those are just old cases with one more dose. In 6 that grew an oxide or a nitride, it grew no metal, but nothing else either. For 7 precursors, its temperatures of decomposition were a mean 219 K from the published ones (42% of the absolute temperature; +162 K with its sign), or 120 K (23%; +40 K) if their carbon can become graphite, against 85 K for guessing their median. Many of the published ones are only upper bounds, and one is disputed. On the old cases, which are no test of the changes, it grew the metal in 19 of the 24 that did (RPBE in 4, and rev-vdW-DF2 in 2 if every adsorbate crowds every other), and wrongly in 3 of the 11 that didn't. It was off by 78 K (16%; +58 K) in 18 lowest reported temperatures of growth, against 47 K for guessing, and by 267 K (50%; +255 K) in 8 of decomposition, or 126 K (24%; +37 K) with graphite, against 86 K. Temperatures outside 50 to 650 °C count as those ends, and without graphite 9 of the 15 precursors didn't decompose below 650 °C. Most of the processes that grew the metal burn the ligands of Ru, Rh or Ir, and none confirms the model's growth from a chloride, or of a silicide or an aluminide. The model also missed our pass mark on published processes for Co, Cu, Ni, Pt, W and four nitrides, with no silicide or aluminide among them. They were listed beforehand, but the model was then changed after runs on closely related cycles, and a few weren't calculated. In rev-vdW-DF2 it grew the metal in 13 of 15 that did (7 if every adsorbate crowds every other, and 4 in RPBE), though two of those were only a Cu precursor's own decomposition. The count stayed at 13 until more of nitrogen's steps were added, which made it 14, but that came after these results had been seen, so the gain is no test. It grew the metal in just 2 of 12 more that had been set aside as poorer tests. It grew a conducting nitride in 2 of 10 that did, and only from 450 °C. Of 28 that gave an oxide, another nitride or nothing, it wrongly grew the conductor in 11 (4 with that crowding), and nothing in 14. With O₂ or O₃ as the only co-reactant, all 12 processes of Co, Cu, Ni and W really gave oxides, but it gave the metal in 7. It was off by a mean 122 K (23% of the absolute temperature; +89 K with its sign) in 11 lowest reported temperatures of growth, most of all on the nitrides, against 79 K for guessing their median. In 11 temperatures of decomposition, many only bounds and none on Cu or Ni, it was off by 264 K (51%; +264 K), or 135 K (26%; +84 K) with graphite, against 66 K. Those figures count as 650 °C the 2 that didn't grow below that, and the 7 that didn't decompose (1 with graphite)."], "members": [{"member": "Mo(110)", "note": "None up to 923 K in r²SCAN+rVV10 and RPBE. With shared crowding, none. At 600 °C rev-vdW-DF2 favours solid MoO2 after O3, by 1.51 eV an atom. The model keeps such atoms on top, for another dose to remove, so a real film may be less pure, or that solid. The precursor's carbon has no sink in the model's main runs, so any that stays shuts the face, and limits the growth by assumption. A lack of deposition by the precursor alone, or a window's upper end, is therefore no sign that it's stable. In the other limit, if its carbon can also become graphite with no barrier, which may be too easy, the precursor alone first goes on depositing at 625 °C in rev-vdW-DF2. Only bare C atoms and chains become graphite, so any other fragments can jam the face, and delay that by over 100 K. Near or below the simulated amounts of O*, DFT's layers rebuild the face or react, so their saturation is unsure, and a real face may go on reacting.", "rev-vdW-DF2": 873.0, "optB88-vdW": 873.0}, {"member": "Mo(111)", "note": "With shared crowding, 923 K. The cycles already deposit from 748 K in RPBE (solid Mo2C), and only the favouring of that solid keeps this from counting. How much of it would form wasn't calculated. At 400 °C rev-vdW-DF2 favours solid C after MoO2(acac)2, by 0.56 eV an atom; and C after O3, by 3.17 eV an atom. The model keeps such atoms on top, for another dose to remove, so a real film may be less pure, or that solid. As the precursor lands, a ligand already lets go of much of its hold on the metal, so its binding includes that, and its first barriers aren't those of the whole molecule. Whether a search finds such a form is partly chance, and can make similar precursors' binding differ by over 2 eV. The precursor's carbon has no sink in the model's main runs, so any that stays shuts the face, and limits the growth by assumption. A lack of deposition by the precursor alone, or a window's upper end, is therefore no sign that it's stable. In the other limit, if its carbon can also become graphite with no barrier, which may be too easy, the precursor alone first goes on depositing at 475 °C in rev-vdW-DF2. Only bare C atoms and chains become graphite, so any other fragments can jam the face, and delay that by over 100 K. MoO2 or MoO3 leaves as fast as its vapour pressure in the model allows at 325 to 350 and 625 to 650 °C in RPBE. That rate is an upper bound, and the pressure can be several powers of ten off, so any etching, onset or end of growth there is unsure. At 400 °C in r²SCAN+rVV10 the cycles don't settle, but swing, and their mean is given. Such swings need the model's uniform layer, and may not be real. Up to 400 °C the film is etched as MoO3 in only some functionals (325 to 400 °C in RPBE), so that may be their error. At 325 °C that gas's vapour pressure is about 1e-17 Pa in rev-vdW-DF2, 1e-21 Pa in r²SCAN+rVV10, 1e-19 Pa in optB88-vdW and 1e-6 Pa in RPBE. In rev-vdW-DF2 at 175 to 500 and 650 °C the cycles leave over 1.5 units of adsorbed oxide on each nm². Its crowding is from DFT's layers, which from 5 or 6 units a nm² are two storeys of linked oxide, so a real face may go on oxidising. Those curves are unsure among O*, and any oxyhalides keep their footprints. Near or below the simulated amounts of O*, DFT's layers rebuild the face or react, so their saturation is unsure, and a real face may go on reacting.", "rev-vdW-DF2": 673.0, "r²SCAN+rVV10": 698.0, "optB88-vdW": 698.0, "RPBE": 798.0}, {"member": "Mo(321)", "note": "None up to 923 K in optB88-vdW and RPBE. With shared crowding, none. At 650 °C rev-vdW-DF2 favours solid C after MoO2(acac)2, by 0.53 eV an atom; and MoO2 after O3, by 1.49 eV an atom. The model keeps such atoms on top, for another dose to remove, so a real film may be less pure, or that solid. In the model all sites are alike, and each fragment and top has the best place that was found, so on this face every site can act as the step's edge, and the terraces have no paths of their own. As the precursor lands, a ligand already lets go of much of its hold on the metal, so its binding includes that, and its first barriers aren't those of the whole molecule. Whether a search finds such a form is partly chance, and can make similar precursors' binding differ by over 2 eV. The precursor's carbon has no sink in the model's main runs, so any that stays shuts the face, and limits the growth by assumption. A lack of deposition by the precursor alone, or a window's upper end, is therefore no sign that it's stable. In the other limit, if its carbon can also become graphite with no barrier, which may be too easy, the precursor alone first goes on depositing at 500 °C in rev-vdW-DF2. Only bare C atoms and chains become graphite, so any other fragments can jam the face, and delay that by over 100 K. Near or below the simulated amounts of C* and O*, DFT's layers rebuild the face or react, so their saturation is unsure, and a real face may go on reacting.", "rev-vdW-DF2": 923.0, "r²SCAN+rVV10": 923.0}], "agreement": {"margin": 25.0, "all methods but RPBE": {"on_each_member's_sign": {"agree": 3, "disagree": 0}, "on_each_pair's_order": {"agree": 2, "disagree": 0}}, "all methods": {"on_each_member's_sign": {"agree": 3, "disagree": 0}, "on_each_pair's_order": {"agree": 2, "disagree": 0}}, "optB88-vdW against rev-vdW-DF2": {"on_each_member's_sign": {"agree": 2, "disagree": 0}, "on_each_pair's_order": {"agree": 1, "disagree": 0}, "mean_difference": 12.5, "mean_absolute_difference_as_percent_of_the_mean_size": 1.6, "mean_absolute_difference_in_changes_between_members_as_percent_of_their_mean_size": 12.5}, "r²SCAN+rVV10 against rev-vdW-DF2": {"on_each_member's_sign": {"agree": 2, "disagree": 0}, "on_each_pair's_order": {"agree": 1, "disagree": 0}, "mean_difference": 12.5, "mean_absolute_difference_as_percent_of_the_mean_size": 1.6, "mean_absolute_difference_in_changes_between_members_as_percent_of_their_mean_size": 10.0}}}, {"quantity": "the lowest temperature at which one dose of the precursor by itself leaves a C atom a nm² in broken ligands, in K", "methods_and_checks": ["Our own mean-field simulations of thermal ALD on one face of the film, every 25 °C from 50 to 650 °C, with rate constants from plane-wave DFT: rev-vdW-DF2's structures and vibrations, and each functional's single points. Doses are 10 Pa of the precursor for 2 s and 100 Pa of each co-reactant for 10 s. optB88-vdW is close kin to rev-vdW-DF2, and RPBE has no dispersion, which can give a molecule a false barrier to landing. The model has only the film's own surface and buries free carbon only where a quantity says so, so it can miss the decomposition that ends a real window. It assumes that by-products never return, so that an uphill cycle can run, that a dose of Si or B limits itself, and that just one layer of a compound film can react in a cycle, and mixes freely. It also assumes that H and a co-reactant's own species don't crowd the precursor's, though in DFT's layers they do. Many windows rest on that, so a note gives rev-vdW-DF2's value with shared crowding where it differs. Each cycle has its own list of steps, whose choice can change a carbon-bearing precursor's growth hundreds of times, and decide whether there is any. A full layer can jam, since a step's products need their whole size in it, which can give a false lack of growth. Growth can be very sensitive to those sizes: making one residue 7% smaller cut one cycle's a hundredfold, and giving fragments that differ only in H their own sizes, in place of one, moved some onsets by over 200 K, in several functionals alike. Growth counts as the film's where it's near its composition, the precursor doesn't go on depositing with its residues, and no one foreign solid stays favoured, with over one atom a nm² of its foreign elements on the face, through all the doses (in unlimited growth, the precursor's) of the last cycle, or of most of the last ones where they swing. One usually is after some dose, so a real film may be impure. Growth doesn't count as self-limited where a longer dose of the precursor, or of a co-reactant with Al or Zn, was found to raise the deposit steeply, to several layers. All four functionals put every checked deposition from a halide, a carbonyl or RuO4 too far uphill, by about half of its enthalpy's mean size, so a lack of growth, or etching, may be false even where they agree. This model missed our pass mark against published processes (70% of each outcome right, and temperatures within 50 K, better than guessing their median and 75% in order). So did an earlier version, whose cases guided its changes. It ran at its own doses, on flat faces, and is fitted to no case, but wasn't built blind to any. Growth counted, self-limited or not, at any temperature that the paper tried, unless one foreign solid stayed favoured. The figures are rev-vdW-DF2's. Its new cases are too few for a pass. Of 6 processes that grew the metal, it grew it in 3, but all of those are just old cases with one more dose. In 6 that grew an oxide or a nitride, it grew no metal, but nothing else either. For 7 precursors, its temperatures of decomposition were a mean 219 K from the published ones (42% of the absolute temperature; +162 K with its sign), or 120 K (23%; +40 K) if their carbon can become graphite, against 85 K for guessing their median. Many of the published ones are only upper bounds, and one is disputed. On the old cases, which are no test of the changes, it grew the metal in 19 of the 24 that did (RPBE in 4, and rev-vdW-DF2 in 2 if every adsorbate crowds every other), and wrongly in 3 of the 11 that didn't. It was off by 78 K (16%; +58 K) in 18 lowest reported temperatures of growth, against 47 K for guessing, and by 267 K (50%; +255 K) in 8 of decomposition, or 126 K (24%; +37 K) with graphite, against 86 K. Temperatures outside 50 to 650 °C count as those ends, and without graphite 9 of the 15 precursors didn't decompose below 650 °C. Most of the processes that grew the metal burn the ligands of Ru, Rh or Ir, and none confirms the model's growth from a chloride, or of a silicide or an aluminide. The model also missed our pass mark on published processes for Co, Cu, Ni, Pt, W and four nitrides, with no silicide or aluminide among them. They were listed beforehand, but the model was then changed after runs on closely related cycles, and a few weren't calculated. In rev-vdW-DF2 it grew the metal in 13 of 15 that did (7 if every adsorbate crowds every other, and 4 in RPBE), though two of those were only a Cu precursor's own decomposition. The count stayed at 13 until more of nitrogen's steps were added, which made it 14, but that came after these results had been seen, so the gain is no test. It grew the metal in just 2 of 12 more that had been set aside as poorer tests. It grew a conducting nitride in 2 of 10 that did, and only from 450 °C. Of 28 that gave an oxide, another nitride or nothing, it wrongly grew the conductor in 11 (4 with that crowding), and nothing in 14. With O₂ or O₃ as the only co-reactant, all 12 processes of Co, Cu, Ni and W really gave oxides, but it gave the metal in 7. It was off by a mean 122 K (23% of the absolute temperature; +89 K with its sign) in 11 lowest reported temperatures of growth, most of all on the nitrides, against 79 K for guessing their median. In 11 temperatures of decomposition, many only bounds and none on Cu or Ni, it was off by 264 K (51%; +264 K), or 135 K (26%; +84 K) with graphite, against 66 K. Those figures count as 650 °C the 2 that didn't grow below that, and the 7 that didn't decompose (1 with graphite)."], "members": [{"member": "Mo(110)", "note": "Perhaps lower in rev-vdW-DF2, r²SCAN+rVV10, optB88-vdW and RPBE. The precursor's carbon has no sink in the model's main runs, so any that stays shuts the face, and limits the growth by assumption. A lack of deposition by the precursor alone, or a window's upper end, is therefore no sign that it's stable. In the other limit, if its carbon can also become graphite with no barrier, which may be too easy, the precursor alone first goes on depositing at 625 °C in rev-vdW-DF2. Only bare C atoms and chains become graphite, so any other fragments can jam the face, and delay that by over 100 K. Near or below the simulated amounts of O*, DFT's layers rebuild the face or react, so their saturation is unsure, and a real face may go on reacting.", "rev-vdW-DF2": 323.0, "r²SCAN+rVV10": 323.0, "optB88-vdW": 323.0, "RPBE": 323.0}, {"member": "Mo(111)", "note": "Perhaps lower in rev-vdW-DF2, r²SCAN+rVV10, optB88-vdW and RPBE. As the precursor lands, a ligand already lets go of much of its hold on the metal, so its binding includes that, and its first barriers aren't those of the whole molecule. Whether a search finds such a form is partly chance, and can make similar precursors' binding differ by over 2 eV. The precursor's carbon has no sink in the model's main runs, so any that stays shuts the face, and limits the growth by assumption. A lack of deposition by the precursor alone, or a window's upper end, is therefore no sign that it's stable. In the other limit, if its carbon can also become graphite with no barrier, which may be too easy, the precursor alone first goes on depositing at 475 °C in rev-vdW-DF2. Only bare C atoms and chains become graphite, so any other fragments can jam the face, and delay that by over 100 K. In rev-vdW-DF2 at 175 to 500 and 650 °C the cycles leave over 1.5 units of adsorbed oxide on each nm². Its crowding is from DFT's layers, which from 5 or 6 units a nm² are two storeys of linked oxide, so a real face may go on oxidising. Those curves are unsure among O*, and any oxyhalides keep their footprints. Near or below the simulated amounts of O*, DFT's layers rebuild the face or react, so their saturation is unsure, and a real face may go on reacting.", "rev-vdW-DF2": 323.0, "r²SCAN+rVV10": 323.0, "optB88-vdW": 323.0, "RPBE": 323.0}, {"member": "Mo(321)", "note": "Perhaps lower in rev-vdW-DF2, r²SCAN+rVV10, optB88-vdW and RPBE. In the model all sites are alike, and each fragment and top has the best place that was found, so on this face every site can act as the step's edge, and the terraces have no paths of their own. As the precursor lands, a ligand already lets go of much of its hold on the metal, so its binding includes that, and its first barriers aren't those of the whole molecule. Whether a search finds such a form is partly chance, and can make similar precursors' binding differ by over 2 eV. The precursor's carbon has no sink in the model's main runs, so any that stays shuts the face, and limits the growth by assumption. A lack of deposition by the precursor alone, or a window's upper end, is therefore no sign that it's stable. In the other limit, if its carbon can also become graphite with no barrier, which may be too easy, the precursor alone first goes on depositing at 500 °C in rev-vdW-DF2. Only bare C atoms and chains become graphite, so any other fragments can jam the face, and delay that by over 100 K. Near or below the simulated amounts of C* and O*, DFT's layers rebuild the face or react, so their saturation is unsure, and a real face may go on reacting.", "rev-vdW-DF2": 323.0, "r²SCAN+rVV10": 323.0, "optB88-vdW": 323.0, "RPBE": 323.0}], "agreement": {"margin": 25.0, "all methods but RPBE": {"on_each_member's_sign": {"agree": 3, "disagree": 0}, "on_each_pair's_order": {"agree": 0, "disagree": 0, "too_close_to_tell": 3}}, "all methods": {"on_each_member's_sign": {"agree": 3, "disagree": 0}, "on_each_pair's_order": {"agree": 0, "disagree": 0, "too_close_to_tell": 3}}, "r²SCAN+rVV10 against rev-vdW-DF2": {"on_each_member's_sign": {"agree": 3, "disagree": 0}, "on_each_pair's_order": {"agree": 0, "disagree": 0, "too_close_to_tell": 3}, "mean_difference": 0.0, "mean_absolute_difference_as_percent_of_the_mean_size": 0.0, "mean_absolute_difference_in_changes_between_members_as_percent_of_their_mean_size": null}, "optB88-vdW against rev-vdW-DF2": {"on_each_member's_sign": {"agree": 3, "disagree": 0}, "on_each_pair's_order": {"agree": 0, "disagree": 0, "too_close_to_tell": 3}, "mean_difference": 0.0, "mean_absolute_difference_as_percent_of_the_mean_size": 0.0, "mean_absolute_difference_in_changes_between_members_as_percent_of_their_mean_size": null}, "RPBE against rev-vdW-DF2": {"on_each_member's_sign": {"agree": 3, "disagree": 0}, "on_each_pair's_order": {"agree": 0, "disagree": 0, "too_close_to_tell": 3}, "mean_difference": 0.0, "mean_absolute_difference_as_percent_of_the_mean_size": 0.0, "mean_absolute_difference_in_changes_between_members_as_percent_of_their_mean_size": null}}}, {"quantity": "the lowest temperature at which the precursor by itself goes on depositing if its carbon can also become graphite with no barrier, in K", "methods_and_checks": ["Our own mean-field simulations of thermal ALD on one face of the film, every 25 °C from 50 to 650 °C, with rate constants from plane-wave DFT: rev-vdW-DF2's structures and vibrations, and each functional's single points. Doses are 10 Pa of the precursor for 2 s and 100 Pa of each co-reactant for 10 s. optB88-vdW is close kin to rev-vdW-DF2, and RPBE has no dispersion, which can give a molecule a false barrier to landing. The model has only the film's own surface and buries free carbon only where a quantity says so, so it can miss the decomposition that ends a real window. It assumes that by-products never return, so that an uphill cycle can run, that a dose of Si or B limits itself, and that just one layer of a compound film can react in a cycle, and mixes freely. It also assumes that H and a co-reactant's own species don't crowd the precursor's, though in DFT's layers they do. Many windows rest on that, so a note gives rev-vdW-DF2's value with shared crowding where it differs. Each cycle has its own list of steps, whose choice can change a carbon-bearing precursor's growth hundreds of times, and decide whether there is any. A full layer can jam, since a step's products need their whole size in it, which can give a false lack of growth. Growth can be very sensitive to those sizes: making one residue 7% smaller cut one cycle's a hundredfold, and giving fragments that differ only in H their own sizes, in place of one, moved some onsets by over 200 K, in several functionals alike. Growth counts as the film's where it's near its composition, the precursor doesn't go on depositing with its residues, and no one foreign solid stays favoured, with over one atom a nm² of its foreign elements on the face, through all the doses (in unlimited growth, the precursor's) of the last cycle, or of most of the last ones where they swing. One usually is after some dose, so a real film may be impure. Growth doesn't count as self-limited where a longer dose of the precursor, or of a co-reactant with Al or Zn, was found to raise the deposit steeply, to several layers. All four functionals put every checked deposition from a halide, a carbonyl or RuO4 too far uphill, by about half of its enthalpy's mean size, so a lack of growth, or etching, may be false even where they agree. This model missed our pass mark against published processes (70% of each outcome right, and temperatures within 50 K, better than guessing their median and 75% in order). So did an earlier version, whose cases guided its changes. It ran at its own doses, on flat faces, and is fitted to no case, but wasn't built blind to any. Growth counted, self-limited or not, at any temperature that the paper tried, unless one foreign solid stayed favoured. The figures are rev-vdW-DF2's. Its new cases are too few for a pass. Of 6 processes that grew the metal, it grew it in 3, but all of those are just old cases with one more dose. In 6 that grew an oxide or a nitride, it grew no metal, but nothing else either. For 7 precursors, its temperatures of decomposition were a mean 219 K from the published ones (42% of the absolute temperature; +162 K with its sign), or 120 K (23%; +40 K) if their carbon can become graphite, against 85 K for guessing their median. Many of the published ones are only upper bounds, and one is disputed. On the old cases, which are no test of the changes, it grew the metal in 19 of the 24 that did (RPBE in 4, and rev-vdW-DF2 in 2 if every adsorbate crowds every other), and wrongly in 3 of the 11 that didn't. It was off by 78 K (16%; +58 K) in 18 lowest reported temperatures of growth, against 47 K for guessing, and by 267 K (50%; +255 K) in 8 of decomposition, or 126 K (24%; +37 K) with graphite, against 86 K. Temperatures outside 50 to 650 °C count as those ends, and without graphite 9 of the 15 precursors didn't decompose below 650 °C. Most of the processes that grew the metal burn the ligands of Ru, Rh or Ir, and none confirms the model's growth from a chloride, or of a silicide or an aluminide. The model also missed our pass mark on published processes for Co, Cu, Ni, Pt, W and four nitrides, with no silicide or aluminide among them. They were listed beforehand, but the model was then changed after runs on closely related cycles, and a few weren't calculated. In rev-vdW-DF2 it grew the metal in 13 of 15 that did (7 if every adsorbate crowds every other, and 4 in RPBE), though two of those were only a Cu precursor's own decomposition. The count stayed at 13 until more of nitrogen's steps were added, which made it 14, but that came after these results had been seen, so the gain is no test. It grew the metal in just 2 of 12 more that had been set aside as poorer tests. It grew a conducting nitride in 2 of 10 that did, and only from 450 °C. Of 28 that gave an oxide, another nitride or nothing, it wrongly grew the conductor in 11 (4 with that crowding), and nothing in 14. With O₂ or O₃ as the only co-reactant, all 12 processes of Co, Cu, Ni and W really gave oxides, but it gave the metal in 7. It was off by a mean 122 K (23% of the absolute temperature; +89 K with its sign) in 11 lowest reported temperatures of growth, most of all on the nitrides, against 79 K for guessing their median. In 11 temperatures of decomposition, many only bounds and none on Cu or Ni, it was off by 264 K (51%; +264 K), or 135 K (26%; +84 K) with graphite, against 66 K. Those figures count as 650 °C the 2 that didn't grow below that, and the 7 that didn't decompose (1 with graphite)."], "members": [{"member": "Mo(110)", "note": "No temperature can be given in r²SCAN+rVV10 and RPBE. The precursor's carbon has no sink in the model's main runs, so any that stays shuts the face, and limits the growth by assumption. A lack of deposition by the precursor alone, or a window's upper end, is therefore no sign that it's stable. In the other limit, if its carbon can also become graphite with no barrier, which may be too easy, the precursor alone first goes on depositing at 625 °C in rev-vdW-DF2. Only bare C atoms and chains become graphite, so any other fragments can jam the face, and delay that by over 100 K. Near or below the simulated amounts of O*, DFT's layers rebuild the face or react, so their saturation is unsure, and a real face may go on reacting.", "rev-vdW-DF2": 898.0, "optB88-vdW": 898.0}, {"member": "Mo(111)", "note": "As the precursor lands, a ligand already lets go of much of its hold on the metal, so its binding includes that, and its first barriers aren't those of the whole molecule. Whether a search finds such a form is partly chance, and can make similar precursors' binding differ by over 2 eV. The precursor's carbon has no sink in the model's main runs, so any that stays shuts the face, and limits the growth by assumption. A lack of deposition by the precursor alone, or a window's upper end, is therefore no sign that it's stable. In the other limit, if its carbon can also become graphite with no barrier, which may be too easy, the precursor alone first goes on depositing at 475 °C in rev-vdW-DF2. Only bare C atoms and chains become graphite, so any other fragments can jam the face, and delay that by over 100 K. In rev-vdW-DF2 at 175 to 500 and 650 °C the cycles leave over 1.5 units of adsorbed oxide on each nm². Its crowding is from DFT's layers, which from 5 or 6 units a nm² are two storeys of linked oxide, so a real face may go on oxidising. Those curves are unsure among O*, and any oxyhalides keep their footprints. Near or below the simulated amounts of O*, DFT's layers rebuild the face or react, so their saturation is unsure, and a real face may go on reacting.", "rev-vdW-DF2": 748.0, "r²SCAN+rVV10": 773.0, "optB88-vdW": 548.0, "RPBE": 623.0}, {"member": "Mo(321)", "note": "In the model all sites are alike, and each fragment and top has the best place that was found, so on this face every site can act as the step's edge, and the terraces have no paths of their own. As the precursor lands, a ligand already lets go of much of its hold on the metal, so its binding includes that, and its first barriers aren't those of the whole molecule. Whether a search finds such a form is partly chance, and can make similar precursors' binding differ by over 2 eV. The precursor's carbon has no sink in the model's main runs, so any that stays shuts the face, and limits the growth by assumption. A lack of deposition by the precursor alone, or a window's upper end, is therefore no sign that it's stable. In the other limit, if its carbon can also become graphite with no barrier, which may be too easy, the precursor alone first goes on depositing at 500 °C in rev-vdW-DF2. Only bare C atoms and chains become graphite, so any other fragments can jam the face, and delay that by over 100 K. Near or below the simulated amounts of C* and O*, DFT's layers rebuild the face or react, so their saturation is unsure, and a real face may go on reacting.", "rev-vdW-DF2": 773.0, "r²SCAN+rVV10": 823.0, "optB88-vdW": 773.0, "RPBE": 698.0}], "agreement": {"margin": 25.0, "all methods but RPBE": {"on_each_member's_sign": {"agree": 3, "disagree": 0}, "on_each_pair's_order": {"agree": 2, "disagree": 0, "too_close_to_tell": 1}}, "all methods": {"on_each_member's_sign": {"agree": 3, "disagree": 0}, "on_each_pair's_order": {"agree": 2, "disagree": 0, "too_close_to_tell": 1}}, "optB88-vdW against rev-vdW-DF2": {"on_each_member's_sign": {"agree": 3, "disagree": 0}, "on_each_pair's_order": {"agree": 2, "disagree": 0, "too_close_to_tell": 1}, "mean_difference": -66.7, "mean_absolute_difference_as_percent_of_the_mean_size": 8.3, "mean_absolute_difference_in_changes_between_members_as_percent_of_their_mean_size": 133.3}, "r²SCAN+rVV10 against rev-vdW-DF2": {"on_each_member's_sign": {"agree": 2, "disagree": 0}, "on_each_pair's_order": {"agree": 0, "disagree": 0, "too_close_to_tell": 1}, "mean_difference": 37.5, "mean_absolute_difference_as_percent_of_the_mean_size": 4.9, "mean_absolute_difference_in_changes_between_members_as_percent_of_their_mean_size": null}, "RPBE against rev-vdW-DF2": {"on_each_member's_sign": {"agree": 2, "disagree": 0}, "on_each_pair's_order": {"agree": 0, "disagree": 0, "too_close_to_tell": 1}, "mean_difference": -100.0, "mean_absolute_difference_as_percent_of_the_mean_size": 13.1, "mean_absolute_difference_in_changes_between_members_as_percent_of_their_mean_size": null}}}, {"quantity": "the width of the film's window of self-limited growth up to 400 °C, in K (25 for each temperature in it)", "methods_and_checks": ["Our own mean-field simulations of thermal ALD on one face of the film, every 25 °C from 50 to 650 °C, with rate constants from plane-wave DFT: rev-vdW-DF2's structures and vibrations, and each functional's single points. Doses are 10 Pa of the precursor for 2 s and 100 Pa of each co-reactant for 10 s. optB88-vdW is close kin to rev-vdW-DF2, and RPBE has no dispersion, which can give a molecule a false barrier to landing. The model has only the film's own surface and buries free carbon only where a quantity says so, so it can miss the decomposition that ends a real window. It assumes that by-products never return, so that an uphill cycle can run, that a dose of Si or B limits itself, and that just one layer of a compound film can react in a cycle, and mixes freely. It also assumes that H and a co-reactant's own species don't crowd the precursor's, though in DFT's layers they do. Many windows rest on that, so a note gives rev-vdW-DF2's value with shared crowding where it differs. Each cycle has its own list of steps, whose choice can change a carbon-bearing precursor's growth hundreds of times, and decide whether there is any. A full layer can jam, since a step's products need their whole size in it, which can give a false lack of growth. Growth can be very sensitive to those sizes: making one residue 7% smaller cut one cycle's a hundredfold, and giving fragments that differ only in H their own sizes, in place of one, moved some onsets by over 200 K, in several functionals alike. Growth counts as the film's where it's near its composition, the precursor doesn't go on depositing with its residues, and no one foreign solid stays favoured, with over one atom a nm² of its foreign elements on the face, through all the doses (in unlimited growth, the precursor's) of the last cycle, or of most of the last ones where they swing. One usually is after some dose, so a real film may be impure. Growth doesn't count as self-limited where a longer dose of the precursor, or of a co-reactant with Al or Zn, was found to raise the deposit steeply, to several layers. All four functionals put every checked deposition from a halide, a carbonyl or RuO4 too far uphill, by about half of its enthalpy's mean size, so a lack of growth, or etching, may be false even where they agree. This model missed our pass mark against published processes (70% of each outcome right, and temperatures within 50 K, better than guessing their median and 75% in order). So did an earlier version, whose cases guided its changes. It ran at its own doses, on flat faces, and is fitted to no case, but wasn't built blind to any. Growth counted, self-limited or not, at any temperature that the paper tried, unless one foreign solid stayed favoured. The figures are rev-vdW-DF2's. Its new cases are too few for a pass. Of 6 processes that grew the metal, it grew it in 3, but all of those are just old cases with one more dose. In 6 that grew an oxide or a nitride, it grew no metal, but nothing else either. For 7 precursors, its temperatures of decomposition were a mean 219 K from the published ones (42% of the absolute temperature; +162 K with its sign), or 120 K (23%; +40 K) if their carbon can become graphite, against 85 K for guessing their median. Many of the published ones are only upper bounds, and one is disputed. On the old cases, which are no test of the changes, it grew the metal in 19 of the 24 that did (RPBE in 4, and rev-vdW-DF2 in 2 if every adsorbate crowds every other), and wrongly in 3 of the 11 that didn't. It was off by 78 K (16%; +58 K) in 18 lowest reported temperatures of growth, against 47 K for guessing, and by 267 K (50%; +255 K) in 8 of decomposition, or 126 K (24%; +37 K) with graphite, against 86 K. Temperatures outside 50 to 650 °C count as those ends, and without graphite 9 of the 15 precursors didn't decompose below 650 °C. Most of the processes that grew the metal burn the ligands of Ru, Rh or Ir, and none confirms the model's growth from a chloride, or of a silicide or an aluminide. The model also missed our pass mark on published processes for Co, Cu, Ni, Pt, W and four nitrides, with no silicide or aluminide among them. They were listed beforehand, but the model was then changed after runs on closely related cycles, and a few weren't calculated. In rev-vdW-DF2 it grew the metal in 13 of 15 that did (7 if every adsorbate crowds every other, and 4 in RPBE), though two of those were only a Cu precursor's own decomposition. The count stayed at 13 until more of nitrogen's steps were added, which made it 14, but that came after these results had been seen, so the gain is no test. It grew the metal in just 2 of 12 more that had been set aside as poorer tests. It grew a conducting nitride in 2 of 10 that did, and only from 450 °C. Of 28 that gave an oxide, another nitride or nothing, it wrongly grew the conductor in 11 (4 with that crowding), and nothing in 14. With O₂ or O₃ as the only co-reactant, all 12 processes of Co, Cu, Ni and W really gave oxides, but it gave the metal in 7. It was off by a mean 122 K (23% of the absolute temperature; +89 K with its sign) in 11 lowest reported temperatures of growth, most of all on the nitrides, against 79 K for guessing their median. In 11 temperatures of decomposition, many only bounds and none on Cu or Ni, it was off by 264 K (51%; +264 K), or 135 K (26%; +84 K) with graphite, against 66 K. Those figures count as 650 °C the 2 that didn't grow below that, and the 7 that didn't decompose (1 with graphite)."], "members": [{"member": "Mo(110)", "note": "The precursor's carbon has no sink in the model's main runs, so any that stays shuts the face, and limits the growth by assumption. A lack of deposition by the precursor alone, or a window's upper end, is therefore no sign that it's stable. In the other limit, if its carbon can also become graphite with no barrier, which may be too easy, the precursor alone first goes on depositing at 625 °C in rev-vdW-DF2. Only bare C atoms and chains become graphite, so any other fragments can jam the face, and delay that by over 100 K. Near or below the simulated amounts of O*, DFT's layers rebuild the face or react, so their saturation is unsure, and a real face may go on reacting.", "rev-vdW-DF2": 0.0, "r²SCAN+rVV10": 0.0, "optB88-vdW": 0.0, "RPBE": 0.0}, {"member": "Mo(111)", "note": "With shared crowding, 0 K. At 400 °C rev-vdW-DF2 favours solid C after MoO2(acac)2, by 0.56 eV an atom; and C after O3, by 3.17 eV an atom. The model keeps such atoms on top, for another dose to remove, so a real film may be less pure, or that solid. As the precursor lands, a ligand already lets go of much of its hold on the metal, so its binding includes that, and its first barriers aren't those of the whole molecule. Whether a search finds such a form is partly chance, and can make similar precursors' binding differ by over 2 eV. The precursor's carbon has no sink in the model's main runs, so any that stays shuts the face, and limits the growth by assumption. A lack of deposition by the precursor alone, or a window's upper end, is therefore no sign that it's stable. In the other limit, if its carbon can also become graphite with no barrier, which may be too easy, the precursor alone first goes on depositing at 475 °C in rev-vdW-DF2. Only bare C atoms and chains become graphite, so any other fragments can jam the face, and delay that by over 100 K. MoO2 or MoO3 leaves as fast as its vapour pressure in the model allows at 325 to 350 and 625 to 650 °C in RPBE. That rate is an upper bound, and the pressure can be several powers of ten off, so any etching, onset or end of growth there is unsure. At 400 °C in r²SCAN+rVV10 the cycles don't settle, but swing, and their mean is given. Such swings need the model's uniform layer, and may not be real. Up to 400 °C the film is etched as MoO3 in only some functionals (325 to 400 °C in RPBE), so that may be their error. At 325 °C that gas's vapour pressure is about 1e-17 Pa in rev-vdW-DF2, 1e-21 Pa in r²SCAN+rVV10, 1e-19 Pa in optB88-vdW and 1e-6 Pa in RPBE. In rev-vdW-DF2 at 175 to 500 and 650 °C the cycles leave over 1.5 units of adsorbed oxide on each nm². Its crowding is from DFT's layers, which from 5 or 6 units a nm² are two storeys of linked oxide, so a real face may go on oxidising. Those curves are unsure among O*, and any oxyhalides keep their footprints. Near or below the simulated amounts of O*, DFT's layers rebuild the face or react, so their saturation is unsure, and a real face may go on reacting.", "rev-vdW-DF2": 25.0, "r²SCAN+rVV10": 0.0, "optB88-vdW": 0.0, "RPBE": 0.0}, {"member": "Mo(321)", "note": "In the model all sites are alike, and each fragment and top has the best place that was found, so on this face every site can act as the step's edge, and the terraces have no paths of their own. As the precursor lands, a ligand already lets go of much of its hold on the metal, so its binding includes that, and its first barriers aren't those of the whole molecule. Whether a search finds such a form is partly chance, and can make similar precursors' binding differ by over 2 eV. The precursor's carbon has no sink in the model's main runs, so any that stays shuts the face, and limits the growth by assumption. A lack of deposition by the precursor alone, or a window's upper end, is therefore no sign that it's stable. In the other limit, if its carbon can also become graphite with no barrier, which may be too easy, the precursor alone first goes on depositing at 500 °C in rev-vdW-DF2. Only bare C atoms and chains become graphite, so any other fragments can jam the face, and delay that by over 100 K. Near or below the simulated amounts of C* and O*, DFT's layers rebuild the face or react, so their saturation is unsure, and a real face may go on reacting.", "rev-vdW-DF2": 0.0, "r²SCAN+rVV10": 0.0, "optB88-vdW": 0.0, "RPBE": 0.0}], "agreement": {"margin": 25.0, "all methods but RPBE": {"on_each_member's_sign": {"agree": 0, "disagree": 0, "too_close_to_tell": 3}, "on_each_pair's_order": {"agree": 0, "disagree": 0, "too_close_to_tell": 3}}, "all methods": {"on_each_member's_sign": {"agree": 0, "disagree": 0, "too_close_to_tell": 3}, "on_each_pair's_order": {"agree": 0, "disagree": 0, "too_close_to_tell": 3}}, "r²SCAN+rVV10 against rev-vdW-DF2": {"on_each_member's_sign": {"agree": 0, "disagree": 0, "too_close_to_tell": 3}, "on_each_pair's_order": {"agree": 0, "disagree": 0, "too_close_to_tell": 3}, "mean_difference": -8.33, "mean_absolute_difference_as_percent_of_the_mean_size": null, "mean_absolute_difference_in_changes_between_members_as_percent_of_their_mean_size": null}, "optB88-vdW against rev-vdW-DF2": {"on_each_member's_sign": {"agree": 0, "disagree": 0, "too_close_to_tell": 3}, "on_each_pair's_order": {"agree": 0, "disagree": 0, "too_close_to_tell": 3}, "mean_difference": -8.33, "mean_absolute_difference_as_percent_of_the_mean_size": null, "mean_absolute_difference_in_changes_between_members_as_percent_of_their_mean_size": null}, "RPBE against rev-vdW-DF2": {"on_each_member's_sign": {"agree": 0, "disagree": 0, "too_close_to_tell": 3}, "on_each_pair's_order": {"agree": 0, "disagree": 0, "too_close_to_tell": 3}, "mean_difference": -8.33, "mean_absolute_difference_as_percent_of_the_mean_size": null, "mean_absolute_difference_in_changes_between_members_as_percent_of_their_mean_size": null}}}]}